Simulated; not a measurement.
{"reaction": "HfCl4 + Si(OCH3)(OSiH3)3 → Hf(CH3O)Cl3 + SiCl(OSiH3)3", "site": "Si(OCH3)(OSiH3)3 stands for a methoxy group. The surface is silica.", "what": "Exchange. It breaks Hf–Cl and Si–O, and makes Hf–O and Si–Cl.", "about": "In area-selective deposition, unwanted growth often starts at a few sites or flaws of the surface that should stay bare. This is one first reaction at such a site, of a precursor, a fragment of one, an inhibitor, a co-reactant or a by-product. The second reactant is a small molecule that stands for one site of a surface, and its other groups only cap the bonds that would go on into the solid. It's free in the gas, so it lacks the solid's stiffness, crowding and neighbouring sites, and a cap that bends round and binds can set a value or a trend. Each molecule is taken as a monomer, though some dimerise, as many of Al's do. The entropies and rates are those of two free molecules, so they don't give a chance of sticking to a surface. The reaction was listed by rule, so the same pair may react faster in another way, and its molecules may never have been made. A complex may be held by a cap, and needn't be the lowest. Formulas show which atoms were joined at the start, and no multiple bonds.", "method": {"program": "PySCF 2.15.1, in Gaussian basis sets with density fitting. Elements beyond Kr have scalar-relativistic core potentials, and lighter ones no relativity.", "search": "The learned potential OrbMol-v2 searched each molecule's shapes, conformers and spins. It sought the path from random guesses with the bonds half made, and by drawing the free molecules together, and followed each saddle down on both sides. Isomers of one complex are taken to interconvert freely.", "structures": "The lowest few forms of each molecule and the lowest path's saddles were relaxed in ωB97X-D3(BJ), in def2-TZVP with def2-SVP on C and H. So were that path's intermediates, and the reactants' complex and the deepest one where the potential binds them by over 34 kJ/mol, in one whole spin. That functional also gave the harmonic vibrations (by finite differences), the dipoles, the Mayer bond orders and the Hirshfeld charges, whose free atoms are spherical, spin-restricted Hartree–Fock ones.", "energies": "Single points on those structures in def2-TZVPD, with no counterpoise correction. ωB97M-V is the main method, and each molecule has the spin that is lowest in it. Open shells are unrestricted, and so is a singlet saddle, pair's complex or molecule with a partly filled d shell, where ωB97X-D3(BJ) finds that lower. Those states were tested for stability only in that functional, from which the others start. The d⁰ molecules of Cr, Ru and Os were tested too, unless a doubt says otherwise, but are taken as open shells only where all four functionals prefer that by 8 kJ/mol or more, since exact exchange favours it. Other singlet molecules are restricted and untested. r²SCAN has no exact exchange, and usually puts barriers too low. Spin–orbit coupling is left out, but for the levels of free O, OH and halogen atoms, which are from separate first-order PBE0 runs in our DFT code.", "CCSD(T)": "On restricted Hartree–Fock orbitals with a frozen core, in def2-TZVPP, plus MP2's change on going to def2-QZVPP. It isn't extrapolated to a complete basis. Transition metals' outer s and p shells, and the d shells of Ga to Br and In to I, are correlated in these valence bases with no counterpoise correction, which overbinds their saddles and complexes (by up to 26 kJ/mol, or 39%, in a few tests in MP2).", "thermal_terms": "Ideal gases at 1 bar, of rigid rotors with unscaled harmonic vibrations, each in one conformer. The entropy of modes under about 100 cm⁻¹ is damped by Grimme's formula. All the methods share these terms.", "rates": "Transition-state theory from the free reactants over each saddle, with Eckart's tunnelling. That is in series with their meeting, as hard spheres 5 Å across, and with the products' parting, by detailed balance with such a meeting (or for a single product, with its falling apart at kT/h). They're forward rates, in the limit of high pressure, with any complex in a steady state. An error of 10 kJ/mol changes one eightfold at 300 °C. The shared entropies' error can be tenfold too, and isn't in the spread."}, "known_errors": ["Against measurements on small molecules, ωB97M-V missed three of our five marks. Its reaction enthalpies are off by 7 kJ/mol on average (8%) in 27 cases with no transition metal, which passed, and by 20 (24%) in 14 with one, which missed. Its 16 rates of abstraction are off threefold on average, which passed. Its 12 other rates are off twentyfold, and their changes between like cases by 106%, which missed. The worst are its only two of transition metals: Ti(NMe2)4 with NH3 is ten million times too slow, for no known reason, and Fe(CO)4 with H2, which changes spin, 20,000 times too fast. Its 20 activation energies are off by 7 kJ/mol (42%), which missed. In that order CCSD(T), which lacks that Ti case, is off by 6%, 16%, elevenfold, eightfold and 21%. Four more cases have no calculated rate. Nearly all the rates are of silanes and germanes, and none is of Mo, W, Ru, Rh or Ir, nor of an exchange between centres, a silylation, an addition to an oxo or a transfer of O.", "In 47 random cases with a rate, most of them small, a separate search from other random starts gave one over ten times higher in 1 (2%), by 300,000 times, and over ten times lower in 2.", "DFT refines only the potential's lowest saddle for a stage, unless that fails. ", "No site's model was checked against a measurement on a surface. So a small difference between two sites may be chance."], "molecules": {"HfCl4": {"spin": "singlet", "reacting_bonds": ["Hf–Cl 2.31 Å, order 1.17"], "charges_e": ["Hf +0.66"], "dipole_D": 0.0, "symmetry_number": 12}, "Si(OCH3)(OSiH3)3": {"spin": "singlet", "reacting_bonds": ["Si–O 1.62 Å, order 1.24"], "charges_e": ["Si +0.60"], "dipole_D": 1.13, "symmetry_number": 1}, "Hf(CH3O)Cl3": {"spin": "singlet", "reacting_bonds": ["Hf–O 1.87 Å, order 1.17"], "charges_e": ["Hf +0.71"], "dipole_D": 3.44, "symmetry_number": 3}, "SiCl(OSiH3)3": {"spin": "singlet", "reacting_bonds": ["Si–Cl 2.06 Å, order 1.12"], "charges_e": ["Si +0.57"], "dipole_D": 0.12, "symmetry_number": 3}}, "reaction_enthalpy_at_298_K_kJ_mol": {"ωB97M-V": 12.4, "PW6B95-D3(BJ)": 12.4, "PBE0-D3(BJ)": 11.6, "r²SCAN-D4": 14.0, "CCSD(T)": 12.8, "range": "2.4 kJ/mol, 19% of their mean size", "signs": "agree"}, "of_which_zero_point_kJ_mol": -1.8, "reaction_entropy_at_298_K_J_mol_K": 11.8, "ωB97M-V_reaction_free_energy_at_1_bar_kJ_mol": {"100 °C": 8.3, "200 °C": 7.6, "300 °C": 7.0, "400 °C": 6.4}, "paths": [{"whole_spin": "singlet", "tries": 224, "path": "The lowest found. A lower one may exist.", "stages": [{"saddle_between": "the reactants' complex and the products' complex, by descents on the potential, whose saddle is like this one", "imaginary_mode_cm-1": "92i", "enthalpy_over_the_free_reactants_at_298_K_kJ_mol": {"ωB97M-V": -8.2, "PW6B95-D3(BJ)": -12.1, "PBE0-D3(BJ)": 1.7, "r²SCAN-D4": 8.9, "range": "21.0 kJ/mol, of values near zero", "signs": "differ"}, "of_which_zero_point_kJ_mol": 8.1, "entropy_at_298_K_J_mol_K": -243.5, "parting": ["Hf–Cl 2.65 Å, order 0.49", "Si–O 1.76 Å, order 0.81"], "forming": ["Hf–O 2.17 Å, order 0.48", "Si–Cl 2.39 Å, order 0.57"], "other_bonds_between_the_two": ["Hf–O 2.27 Å, order 0.35"], "charge_on_the_first_reactants_atoms_e": -0.1, "structure_Å": "Hf 0.00 0.00 0.00; Cl 1.33 -1.31 -1.42; Cl -1.73 -1.37 0.81; Cl -1.54 0.71 -2.03; Cl 1.40 0.18 1.87; C 1.48 2.17 -1.93; H 2.43 1.68 -1.68; H 1.09 1.75 -2.87; H 1.63 3.25 -2.01; O 0.55 1.91 -0.87; Si -1.03 2.66 -0.74; O -2.58 3.14 -1.03; Si -3.97 2.79 -1.85; H -4.57 1.53 -1.36; H -4.88 3.92 -1.59; H -3.69 2.69 -3.30; O -0.38 4.16 -0.72; Si -1.15 5.62 -0.80; H -0.09 6.65 -0.69; H -2.11 5.77 0.32; H -1.85 5.78 -2.10; O -1.19 1.80 0.69; Si -2.47 1.85 1.80; H -3.67 1.26 1.19; H -2.68 3.28 2.11; H -2.02 1.10 2.98"}], "lowest_complexes_found": [{"what": "the reactants' complex", "enthalpy_over_the_free_reactants_at_298_K_kJ_mol": {"ωB97M-V": -104.1, "PW6B95-D3(BJ)": -104.8, "PBE0-D3(BJ)": -89.6, "r²SCAN-D4": -83.0, "range": "21.8 kJ/mol, 23% of their mean size", "signs": "agree"}, "entropy_at_298_K_J_mol_K": -218.3, "parting": ["Hf–Cl 2.42 Å, order 0.95", "Si–O 1.66 Å, order 0.99"], "forming": ["Hf–O 2.29 Å, order 0.32", "Si–Cl 3.50 Å, order 0.03"], "other_bonds_between_the_two": ["Hf–O 2.33 Å, order 0.28"], "charge_on_the_first_reactants_atoms_e": -0.28}]}], "rates": {"°C": [100, 200, 300, 400], "log10_rate_constant_cm3_per_molecule_and_s": {"ωB97M-V": [-17.8, -17.7, -17.5, -17.4], "PW6B95-D3(BJ)": [-17.3, -17.3, -17.2, -17.1], "PBE0-D3(BJ)": [-19.2, -18.8, -18.5, -18.2], "r²SCAN-D4": [-20.2, -19.6, -19.1, -18.7], "range": [2.9, 2.3, 1.9, 1.6]}, "ωB97M-V_log10_chance_per_collision": [-8.1, -8.0, -7.9, -7.8], "ωB97M-V_limited_at_300_°C_by": "a saddle", "ωB97M-V_tunnelling_factor_at_the_highest_saddle": [1.0, 1.0, 1.0, 1.0]}, "doubts": ["Some of these results are doubtful; see the notes after them."], "notes_on_the_results": {"doubts": ["The highest saddle is also held by another of the model's groups (Hf–O 2.27 Å, order 0.35). Unless that is a neighbouring group of the site itself, a surface may not offer it, so the saddle may lie too low.", "Its highest saddle lies below the free reactants in electronic energy, where transition-state theory overstates the rate. No barrier was sought on the way into the complex before it."]}, "run_times": ["search over shapes, conformers and spins, with the learned potential OrbMol-v2, 4 runs (5 to 21 atoms): 15 to 102 s each on 4 vCPUs (AMD EPYC, Intel Xeon).", "ωB97X-D3(BJ) relaxations and vibrations, and single points in four functionals, in PySCF, 2 runs (5 to 9 atoms): 181 to 633 s each on 8 vCPUs (AMD EPYC).", "ωB97X-D3(BJ) relaxations and vibrations, and single points in four functionals, in PySCF, 2 runs (17 to 21 atoms): 846 to 1,387 s each on 16 vCPUs (AMD EPYC).", "search for a reaction's path, with the learned potential OrbMol-v2, 2 runs (26 atoms): 876 to 1,105 s each on 16 vCPUs (AMD EPYC, Intel Xeon).", "ωB97X-D3(BJ) saddle search and vibrations, and single points in four functionals, in PySCF (26 atoms): 5,083 s on 32 vCPUs (AMD EPYC).", "ωB97X-D3(BJ) relaxation of a complex, its vibrations, and single points in four functionals, in PySCF (26 atoms): 6,462 s on 32 vCPUs (AMD EPYC).", "CCSD(T) in a triple-zeta basis, and MP2 in that and a quadruple-zeta one, in PySCF (5 atoms): 256 s on 8 vCPUs (AMD EPYC).", "CCSD(T) in a triple-zeta basis, and MP2 in that and a quadruple-zeta one, in PySCF, 2 runs (17 to 21 atoms): 2,468 to 4,379 s each on 32 vCPUs (AMD EPYC).", "CCSD(T) in a triple-zeta basis, and MP2 in that and a quadruple-zeta one, in PySCF (9 atoms): 1,021 s on 16 vCPUs (AMD EPYC)."]}